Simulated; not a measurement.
{"series": "Pairs of Mg on a site of Si with a defect on a site of Si in 4H-SiC, at the charge -2", "what_changes": "the partner", "about": "These values are gathered from the members' own records, and the series may have further members that aren't given here. A pair of members is compared in the methods that have both. The methods disagree on it if two put it in opposite orders, each by more than any stated margin, and it's otherwise too close to tell if one is within that margin. Signs are counted likewise. A percentage is null where the mean size is within the margin. Agreement between methods doesn't show that they're right.", "quantities": [{"quantity": "the relaxation volume with the Fermi level tied to the valence band's edge, in Å³", "methods_and_checks": ["Plane-wave PAW DFT, from supercells' stresses, with each method on its own lattice. Against measurements, and as a share of their mean size, HSE06 missed the volumes of 12 dopants in Si, Ge, GaAs and diamond by 20% on average, the pressure shifts of 16 levels in Si, Ge, GaAs and InP by 19%, and the traceless dipoles of 6 defects in Si and diamond by 26%, with every clear sign right. Most of those levels' shifts are largely the band's own. No other host was checked, and so no oxide or nitride."], "members": [{"member": "Al on a site of Si", "note": "In the search this pair lay above its separated parts at every Fermi level, so it isn't bound, and would last only while they can't move.", "HSE06": 11.6, "DD-r²SCAN": 11.6, "r²SCAN": 11.4}, {"member": "B on a site of Si", "HSE06": 1.4, "DD-r²SCAN": 1.6, "r²SCAN": 1.3}, {"member": "Be on a site of Si", "HSE06": 5.7, "r²SCAN": 6.3, "HSEsol": 5.2}, {"member": "C on a site of Si", "HSE06": -2.1, "DD-r²SCAN": -1.8, "r²SCAN": -1.9}, {"member": "Ga on a site of Si", "note": "In the search this pair lay above its separated parts at every Fermi level, so it isn't bound, and would last only while they can't move.", "HSE06": 12.5, "DD-r²SCAN": 12.4, "r²SCAN": 12.2}, {"member": "Ti on a site of Si", "HSE06": 13.3, "DD-r²SCAN": 13.4, "r²SCAN": 13.3}, {"member": "vanadium on a site of Si", "HSE06": 11.9, "DD-r²SCAN": 12.0, "r²SCAN": 11.8}], "agreement": {"margin": 0.7, "all methods": {"on_each_member's_sign": {"agree": 7, "disagree": 0}, "on_each_pair's_order": {"agree": 19, "disagree": 0, "too_close_to_tell": 2}}, "r²SCAN against HSE06": {"on_each_member's_sign": {"agree": 7, "disagree": 0}, "on_each_pair's_order": {"agree": 19, "disagree": 0, "too_close_to_tell": 2}, "mean_difference": 0.0143, "mean_absolute_difference_as_percent_of_the_mean_size": 2.6, "mean_absolute_difference_in_changes_between_members_as_percent_of_their_mean_size": 4.8}, "DD-r²SCAN against HSE06": {"on_each_member's_sign": {"agree": 6, "disagree": 0}, "on_each_pair's_order": {"agree": 13, "disagree": 0, "too_close_to_tell": 2}, "mean_difference": 0.1, "mean_absolute_difference_as_percent_of_the_mean_size": 1.5, "mean_absolute_difference_in_changes_between_members_as_percent_of_their_mean_size": 2.4}}}]}